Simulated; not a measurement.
{"formula": "Fr2GeP2", "space_group": "Ibam", "property": "effective masses", "method": {"name": "r²SCAN+rVV10 without spin–orbit coupling or phonons, as the bare bands' conductivity masses, averaged over each edge's carriers at 300 K", "program": "The DFT code and BoltzTraP2 26.3.1", "known_error": "In our tests against HSE06 with spin–orbit coupling, r²SCAN's mean masses were 8% off for the electrons of 12 semiconductors and 13% off for the holes of nine, which were mostly too light."}, "notes": ["A carrier's mass is the harmonic mean over directions.", "The distance to the next band is the least at one k-point, among the states within 0.1 eV of the edge.", "Coordinates of k are in the reciprocal axes of the conventional cell.", "The remaining notes are on the crystal's structure and ground state.", "Nearly all the compounds of Fr from which the hull is built are copies of like elements' compounds, so a missing competing phase is likelier than usual.", "The gap in r²SCAN+rVV10 is typically 20 to 30% too narrow, by our tests."], "values": {"electron_mass_mₑ": 0.71, "electron_masses_by_direction_mₑ": {"along c": 0.43, "along a": 0.91, "along b": 1.3}, "electron_density_of_states_mass_mₑ": 1.9, "effective_density_of_conduction_states_at_300_K_per_cm3": 6.7e+19, "conduction_bottom_at": "near k = (0.36, 0, 0.36)", "distance_to_the_next_conduction_band_eV": 0.06, "hole_mass_mₑ": 1.1, "hole_masses_by_direction_mₑ": {"along c": 0.67, "along b": 1.6, "along a": 1.6}, "hole_density_of_states_mass_mₑ": 1.1, "effective_density_of_valence_states_at_300_K_per_cm3": 3.1e+19, "valence_top_at": "zone-boundary point k = (0, 1, 0)", "distance_to_the_next_valence_band_eV": 0.4}, "structure": {"cell": {"a": 7.554, "b": 14.504, "c": 6.4}, "sites": [["Fr", "8j", 0.1659, 0.3503, 0], ["Ge", "4a", 0, 0, 0.25], ["P", "8j", 0.1566, 0.0879, 0]], "relaxed_in": "r²SCAN+rVV10", "starting_structure": "a guess, made by putting other elements into another crystal's structure, with its cell estimated from like compounds, by learned potentials and a fit to DFT's volumes"}, "ground_state": {"method": "r²SCAN+rVV10", "program": "dft", "energy_above_hull_meV_per_atom": 0, "magnetic_order": "none"}, "run_times": {"this_property": ["r²SCAN+rVV10 single point with band energies, 2 runs (10 atoms, 32 k-points): 23 s (bands at 32 k-points) and 39 s (bands at 1 k-point) on 4 vCPUs.", "r²SCAN+rVV10 single point with band energies, 5 runs (10 atoms, 32 k-points): from 33 s (bands at 209 k-points) to 58 s (bands at 320 k-points) on 16 vCPUs (Intel Xeon), summing to 3.9 min.", "BoltzTraP2, band interpolation and Boltzmann transport (10 atoms, 4 bands, 727 irreducible k-points): 14 s on 4 vCPUs (Intel Xeon).", "Together these used 67 vCPU-minutes."]}}